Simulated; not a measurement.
{"material": "Fm-3m Rb₂TeCl₆(111) on P6₃mc InN(0001)A", "family": "junctions of semiconductors and insulators", "design": {"substrate": "InN", "film": "Rb2TeCl6", "fit": 1}, "method": "One abrupt interface between two stoichiometric slabs in vacuum, at 0 K, with the film strained to the substrate. Indices are on the axes of each space group's standard setting. Each crystal was relaxed beforehand in r²SCAN+rVV10 in VASP. The learned potential PET-MAD ranked its faces and endings, and with D3 chose the arrangement, and but for magnetic metals and some other magnets set the film's thinning and inner displacements and each slab's far face, which DFT holds as they are. r²SCAN+rVV10 in our DFT code (PAW, 480 eV, dipole correction) relaxed up to 6 Å on each side of the interface, and the same atoms of each slab alone, for up to three pairs of endings. The values are those of the pair with the highest work of separation less the cost of its two cuts, which is the potential's less what the bare slabs gain in DFT. Band edges are those of the unstrained bulk crystals in HSE06, plus any spin–orbit shift, lined up by the atoms' potentials in each slab's middle, and followed to the interface along any field there. The spin–orbit shifts of InN are HSE06's own, on that build. They're how far the whole zone's edges move, against the mean potential, when the coupling is turned on. The spin–orbit shifts of Rb₂TeCl₆ are from r²SCAN in VASP. A bare slab's levels follow its field only until a band edge reaches the Fermi level, but the dipole follows it all the way, as the joined cell's levels do.", "check_against_measurements": {"summary": "The valence offsets were compared with published measurements on 103 pairs, whatever face was measured, and the conduction offsets on 40, many of them derived from measured gaps. They were 0.91 and 0.93 eV off (root mean square). Half of the valence offsets were within 0.38 eV, but 19 missed by over 1 eV, and the worst by 3.9 eV. Sorted afterwards, those with a face that is said to be made neutral by a partly filled plane, or with a warning of a field, did no better than predicting no change, and those with a gap of over 6 eV were about 1.2 eV off. The work and the dipole are unchecked. About a fifth of the library was added after this comparison: most of its magnets, ordered alloys and semimetals, every crystal of over 24 atoms, and those with Pr, Nd or a noble gas.", "properties": {"valence offset": {"bar": "missed, with a mean error in a change of 0.92 eV, against a bar of 0.35 and 1.76 for predicting no change", "least_change_taken_as_resolved": "0.95 eV"}, "conduction offset": {"bar": "missed, with a mean error in a change of 0.70 eV, against a bar of 0.35 and 1.42 for predicting no change", "least_change_taken_as_resolved": "0.95 eV"}}}, "known_limit": "Our DFT code often warns that a k-mesh, which is shifted off Γ, lacks the crystal's symmetry. For 107 bulk crystals with that warning, the HSE06 gaps were within 0.1 eV of VASP's. Its effect on the slabs is untested.", "warnings": ["Nothing tests how far the two crystals would react in time, or whether this interface could be grown. Other faces, endings or oxygen contents can give very different values."], "caution": "Some of these results are doubtful; see the notes after them.", "substrate": {"formula": "InN", "space_group": "P6_3mc", "lattice_lengths_A": [3.54, 3.54, 5.723], "face": "(0001)A", "cells_in_the_ending": 4, "outer_planes_before_relaxing": "In₃, N₄ at 0.7 Å, In₄ at 2.9 Å", "on_the_relaxed_bare_face": "each element's outermost atom lies at a depth of 0.0 Å for In and 0.3 Å for N", "hse06_gap_eV": 0.68, "r2scan_rvv10_gap_without_spin_orbit_coupling_eV": 0.04, "spin_orbit_coupling_included": true, "bare_ionisation_energy_eV": null, "bare_electron_affinity_eV": null}, "film": {"formula": "Rb2TeCl6", "space_group": "Fm-3m", "lattice_lengths_A": [10.144, 10.144, 10.144], "face": "(111)", "cells_in_the_ending": 1, "outer_planes_before_relaxing": "RbCl₃, Te at 1.5 Å, RbCl₃ at 2.9 Å", "on_the_relaxed_bare_face": "each element's outermost atom lies at a depth of 0.0 Å for Cl, 0.2 Å for Rb and 1.4 Å for Te", "note": "The lattice lengths are the unstrained crystal's, and the bare levels the strained film's.", "hse06_gap_eV": 3.07, "r2scan_rvv10_gap_without_spin_orbit_coupling_eV": 2.66, "spin_orbit_coupling_included": true, "bare_ionisation_energy_eV": 6.45, "bare_electron_affinity_eV": 3.37}, "fit": "1 cell of Rb₂TeCl₆(111) on 4 of InN(0001)A, with [01-1] along [11-20], in 43.4 Å² and 100 atoms; the film is strained by −1.3% and −1.3% in the plane and +0.7% along its normal", "values": {"valence_offset_eV": -1.81, "conduction_offset_eV": 0.59, "work_of_separation_J_per_m2": 0.86, "shortest_distance_across_A": 2.82, "interface_dipole_eV": -0.36, "alignment": "straddling (type I), with the lower conduction edge in InN and the higher valence edge in InN"}, "standard_errors": {"valence_offset_eV": 0.06, "conduction_offset_eV": 0.06, "interface_dipole_eV": 0.06}, "definitions": {"valence_offset_eV": "The film's valence edge less the substrate's.", "conduction_offset_eV": "The film's conduction edge less the substrate's.", "work_of_separation_J_per_m2": "The energy to part the interface into two relaxed slabs, with the film still strained.", "shortest_distance_across_A": "The shortest distance between an atom of the substrate and one of the film.", "interface_dipole_eV": "How far joining raises the film's levels against the substrate's, from where a common vacuum level puts them.", "standard_errors": "Rough allowances for tied endings, a field in a slab, charge in r²SCAN's bands or a semimetal's gap on the k-mesh. They aren't statistical, and leave out the method's own error."}, "search": ["the learned potential PET-MAD, with D3's dispersion, relaxed 32 placings of 2 pairs of endings, and has a work of separation of 0.84 J/m² for this one", "InN(0001)A is made neutral by a partly filled outer plane, and ends, before relaxing and in 4 cells of its face, in In₃, N₄ at 0.7 Å, In₄ at 2.9 Å", "Rb₂TeCl₆ ends, before relaxing and in one cell of its face, in RbCl₃, Te at 1.5 Å, RbCl₃ at 2.9 Å"], "other_endings": ["in the same DFT with InN ending in N, In₄ at 2.2 Å, N₄ at 2.9 Å, which ranks 0.06 J/m² behind: valence offset −1.15 eV, conduction offset +1.24 eV, dipole −1.01 eV and work of separation 0.51 J/m², with Rb–N nearest across (its joined cell's furthest atom, of N, moved 2.23 Å; less sure, for a field in a slab, next to no gap in the joined cell, states deep in a bare slab's gap, a rearranged joined cell and a rearranged bare slab)"], "bonding": "shortest distance across 2.82 Å (Cl–In, the film's atom first); contacts within 1.17 times their covalent radii and 0.7 Å of both atoms' shortest: Cl–In 6.9 per nm² at 2.82 Å, Rb–N 6.9 per nm² at 2.85 Å", "structure": {"cell_A": [[7.081, 0.0, 0.0], [-3.54, 6.132, 0.0], [0.0, 0.0, 60.48]], "symbols": "In N N N N In In In In N N N N In In In In N N N N In In In In N N N N In In In In N N N N In In In In N N N N In In In In N N N N In In In In N N N N In In In Cl Cl Cl Rb Te Rb Cl Cl Cl Cl Cl Cl Rb Te Rb Cl Cl Cl Cl Cl Cl Rb Te Rb Cl Cl Cl Cl Cl Cl Rb Te Rb Cl Cl Cl", "substrate_atoms": 64, "positions_from_the_learned_potential_A": [[5.3, 1.02, 7.22], [5.31, 1.02, 9.41], [3.54, 4.08, 9.63], [1.77, 1.02, 9.63], [-0.0, 4.08, 9.62], [1.77, 5.09, 10.09], [3.53, 2.05, 10.09], [-1.77, 5.11, 10.04], [0.01, 2.05, 10.09], [1.77, 5.12, 12.29], [3.55, 2.04, 12.29], [-1.77, 5.11, 12.28], [-0.01, 2.04, 12.29], [5.31, 1.02, 12.94], [3.54, 4.09, 12.91], [1.77, 1.02, 12.91], [-0.0, 4.09, 12.91], [5.31, 1.02, 15.1], [3.54, 4.09, 15.1], [1.77, 1.02, 15.1], [-0.0, 4.09, 15.1], [1.77, 5.11, 15.79], [3.54, 2.04, 15.79], [-1.77, 5.11, 15.79], [-0.0, 2.04, 15.79], [1.77, 5.11, 17.96], [3.54, 2.04, 17.96], [-1.77, 5.11, 17.96], [-0.0, 2.04, 17.96], [5.31, 1.02, 18.66], [3.54, 4.09, 18.66], [1.77, 1.02, 18.66], [-0.0, 4.09, 18.66], [5.31, 1.02, 20.82], [3.54, 4.09, 20.82], [1.77, 1.02, 20.82], [-0.0, 4.09, 20.82], [1.77, 5.11, 21.52], [3.54, 2.04, 21.52], [-1.77, 5.11, 21.52], [-0.0, 2.04, 21.52], [1.77, 5.11, 23.68], [3.54, 2.04, 23.68], [-1.77, 5.11, 23.68], [-0.0, 2.04, 23.68], [5.31, 1.02, 24.38], [3.54, 4.09, 24.38], [1.77, 1.02, 24.38], [-0.0, 4.09, 24.38], [5.31, 1.02, 26.51], [3.53, 4.08, 26.55], [1.77, 1.03, 26.55], [0.01, 4.08, 26.55], [1.77, 5.15, 27.26], [3.57, 2.02, 27.26], [-1.77, 5.11, 27.14], [-0.03, 2.03, 27.26], [1.77, 5.15, 29.41], [3.57, 2.03, 29.41], [-1.77, 5.11, 29.37], [-0.03, 2.03, 29.41], [3.5, 4.07, 29.79], [1.77, 1.07, 29.79], [0.04, 4.07, 29.79], [1.83, 5.16, 53.25], [-0.06, 2.07, 53.24], [3.56, 1.98, 53.26], [-1.76, 5.11, 53.0], [1.78, 3.07, 51.82], [5.32, 1.02, 50.22], [1.74, 1.02, 50.29], [3.58, 4.05, 50.29], [0.03, 4.13, 50.29], [-1.72, 3.09, 47.32], [3.5, 0.02, 47.31], [3.55, 6.07, 47.32], [1.78, 3.06, 47.33], [5.32, 1.02, 45.84], [-1.76, 5.11, 44.36], [1.73, 5.08, 44.37], [0.05, 2.01, 44.37], [3.55, 2.1, 44.38], [1.82, 1.04, 41.42], [3.5, 4.11, 41.41], [0.01, 4.03, 41.42], [5.32, 1.02, 41.43], [-1.76, 5.11, 39.94], [1.78, 3.06, 38.46], [5.27, 3.03, 38.47], [0.05, 6.1, 38.47], [0.01, 0.05, 38.48], [1.81, 5.07, 35.5], [0.05, 2.06, 35.51], [3.55, 2.04, 35.47], [-1.75, 5.1, 35.65], [1.79, 3.06, 34.04], [5.31, 1.03, 31.48], [1.79, 0.91, 32.54], [3.64, 4.16, 32.55], [-0.09, 4.14, 32.57]], "relaxed_positions_A": [[5.3, 1.02, 7.22], [5.31, 1.02, 9.41], [3.54, 4.08, 9.63], [1.77, 1.02, 9.63], [-0.0, 4.08, 9.62], [1.77, 5.09, 10.09], [3.53, 2.05, 10.09], [-1.77, 5.11, 10.04], [0.01, 2.05, 10.09], [1.77, 5.12, 12.29], [3.55, 2.04, 12.29], [-1.77, 5.11, 12.28], [-0.01, 2.04, 12.29], [5.31, 1.02, 12.94], [3.54, 4.09, 12.91], [1.77, 1.02, 12.91], [-0.0, 4.09, 12.91], [5.31, 1.02, 15.1], [3.54, 4.09, 15.1], [1.77, 1.02, 15.1], [0.0, 4.09, 15.1], [1.77, 5.11, 15.79], [3.54, 2.04, 15.79], [-1.77, 5.11, 15.79], [0.0, 2.04, 15.79], [1.77, 5.11, 17.96], [3.54, 2.04, 17.96], [-1.77, 5.11, 17.96], [0.0, 2.04, 17.96], [5.31, 1.02, 18.66], [3.54, 4.09, 18.66], [1.77, 1.02, 18.66], [0.0, 4.09, 18.66], [5.31, 1.02, 20.82], [3.54, 4.09, 20.82], [1.77, 1.02, 20.82], [0.0, 4.09, 20.82], [1.77, 5.11, 21.52], [3.54, 2.04, 21.52], [-1.77, 5.11, 21.52], [0.0, 2.04, 21.52], [1.77, 5.11, 23.68], [3.54, 2.04, 23.68], [-1.77, 5.11, 23.68], [0.0, 2.04, 23.68], [5.31, 1.02, 24.38], [3.54, 4.09, 24.38], [1.77, 1.02, 24.38], [0.0, 4.09, 24.38], [5.31, 1.02, 26.51], [3.53, 4.08, 26.56], [1.77, 1.03, 26.56], [0.01, 4.08, 26.56], [1.77, 5.15, 27.26], [3.58, 2.02, 27.27], [-1.77, 5.11, 27.15], [-0.04, 2.02, 27.26], [1.77, 5.16, 29.42], [3.59, 2.02, 29.42], [-1.77, 5.11, 29.4], [-0.04, 2.02, 29.42], [3.5, 4.06, 29.79], [1.77, 1.07, 29.79], [0.04, 4.07, 29.8], [1.83, 5.16, 53.24], [-0.06, 2.07, 53.24], [3.57, 1.98, 53.25], [-1.76, 5.11, 52.99], [1.79, 3.07, 51.82], [5.32, 1.02, 50.22], [1.74, 1.02, 50.28], [3.58, 4.05, 50.28], [0.04, 4.13, 50.28], [-1.71, 3.09, 47.31], [3.51, 0.02, 47.31], [3.55, 6.07, 47.31], [1.78, 3.06, 47.33], [5.32, 1.02, 45.84], [-1.76, 5.11, 44.36], [1.74, 5.08, 44.37], [0.06, 2.01, 44.37], [3.55, 2.1, 44.38], [1.83, 1.04, 41.41], [3.51, 4.11, 41.41], [0.01, 4.03, 41.41], [5.32, 1.02, 41.43], [-1.76, 5.11, 39.94], [1.78, 3.06, 38.46], [5.28, 3.03, 38.47], [0.06, 6.1, 38.47], [0.01, 0.06, 38.48], [1.8, 5.08, 35.54], [0.04, 2.06, 35.54], [3.54, 2.04, 35.52], [-1.75, 5.11, 35.54], [1.79, 3.06, 34.07], [5.31, 1.02, 31.46], [1.77, 0.92, 32.61], [3.64, 4.14, 32.6], [-0.08, 4.14, 32.61]], "largest_force_eV_per_A": 0.016}, "notes_on_the_results": {"warnings": ["The slab of InN carries a field, by which its levels are put 0.40 eV lower at the interface than in its middle. The values are less sure for that.", "Alone, the slab of InN has states deep in its gap, as a face that isn't fully reconstructed does. Its bare levels, the dipole and the work may therefore be far from a real surface's, and so may the line-up where the crystals hardly bond.", "r²SCAN all but closes InN's gap, so its edges are less sure.", "The joined cell has next to no gap in r²SCAN, so the offsets depend on how the states there are filled.", "The comparison with measurements had no search of the whole zone, and took every spin–orbit shift from r²SCAN, so it doesn't test how the edges of InN are found here."], "why_null": "Values of bare_ionisation_energy_eV and bare_electron_affinity_eV that aren't known to be sound are left out."}, "run_times": ["structure search with the learned potential PET-MAD and D3 (100 atoms): 224 s on 16 vCPUs (Intel Xeon).", "r²SCAN+rVV10 potentials and edges of a bulk crystal in our DFT code, 2 runs (4 to 9 atoms): 4 to 5 s each on 16 vCPUs (AMD EPYC).", "HSE06 band edges of a bulk crystal in our DFT code, 2 runs (4 to 9 atoms): 6 to 7 s each on 16 vCPUs (AMD EPYC).", "r²SCAN+rVV10 relaxation of a slab in our DFT code, 5 runs (36 to 100 atoms): 88 to 328 s each on 16 vCPUs (AMD EPYC).", "r²SCAN+rVV10 single point of a slab in our DFT code, 5 runs (36 to 100 atoms): 27 to 142 s each on 16 vCPUs (AMD EPYC, Intel Xeon).", "HSE06 band edges of InN, at listed points and over the zone, in our DFT code (4 atoms): 10 s on 16 vCPUs (AMD EPYC).", "HSE06 band edges of InN over the zone, without and with spin–orbit coupling, each started from r²SCAN, in our DFT code (4 atoms): 100 s on 16 vCPUs (Intel Xeon).", "HSE06 band edges of Rb₂TeCl₆, at listed points and over the zone, in our DFT code (9 atoms): 19 s on 16 vCPUs (AMD EPYC)."]}